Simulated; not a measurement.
{"material": "F-43m AlP(100) on P2₁2₁2₁ BaSiO₃(001)", "family": "junctions of semiconductors and insulators", "design": {"substrate": "BaSiO3", "film": "AlP", "fit": 1}, "method": "One abrupt interface between two stoichiometric slabs in vacuum, at 0 K, with the film strained to the substrate. Indices are on the axes of each space group's standard setting. Each crystal was relaxed beforehand in r²SCAN+rVV10 in VASP. The learned potential PET-MAD ranked its faces and endings, and with D3 chose the arrangement, and but for magnetic metals and some other magnets set the film's thinning and inner displacements and each slab's far face, which DFT holds as they are. r²SCAN+rVV10 in our DFT code (PAW, 480 eV, dipole correction) relaxed up to 6 Å on each side of the interface, and the same atoms of each slab alone, for up to three pairs of endings. The values are those of the pair with the highest work of separation less the cost of its two cuts, which is the potential's less what the bare slabs gain in DFT. Band edges are those of the unstrained bulk crystals in HSE06, plus any spin–orbit shift from r²SCAN in VASP, lined up by the atoms' potentials in each slab's middle, and followed to the interface along any field there.", "check_against_measurements": {"summary": "The valence offsets were compared with published measurements on 103 pairs, whatever face was measured, and the conduction offsets on 40, many of them derived from measured gaps. They were 0.91 and 0.93 eV off (root mean square). Half of the valence offsets were within 0.38 eV, but 19 missed by over 1 eV, and the worst by 3.9 eV. Sorted afterwards, those with a face that is said to be made neutral by a partly filled plane, or with a warning of a field, did no better than predicting no change, and those with a gap of over 6 eV were about 1.2 eV off. The work and the dipole are unchecked. About a fifth of the library was added after this comparison: most of its magnets, ordered alloys and semimetals, every crystal of over 24 atoms, and those with Pr, Nd or a noble gas.", "properties": {"valence offset": {"bar": "missed, with a mean error in a change of 0.92 eV, against a bar of 0.35 and 1.76 for predicting no change", "least_change_taken_as_resolved": "0.95 eV"}, "conduction offset": {"bar": "missed, with a mean error in a change of 0.70 eV, against a bar of 0.35 and 1.42 for predicting no change", "least_change_taken_as_resolved": "0.95 eV"}}}, "known_limit": "Our DFT code often warns that a k-mesh, which is shifted off Γ, lacks the crystal's symmetry. For 107 bulk crystals with that warning, the HSE06 gaps were within 0.1 eV of VASP's. Its effect on the slabs is untested.", "warnings": ["Nothing tests how far the two crystals would react in time, or whether this interface could be grown. Other faces, endings or oxygen contents can give very different values."], "caution": "Some of these results are doubtful; see the notes after them.", "substrate": {"formula": "BaSiO3", "space_group": "P2_12_12_1", "lattice_lengths_A": [4.569, 5.577, 12.419], "face": "(001)", "cells_in_the_ending": 1, "outer_planes_before_relaxing": "O, Ba at 0.3 Å, SiO at 1.0 Å, O at 1.5 Å", "on_the_relaxed_bare_face": "each element's outermost atom lies at a depth of 0.0 Å for O, 0.3 Å for Ba and 1.1 Å for Si", "hse06_gap_eV": 6.46, "r2scan_rvv10_gap_without_spin_orbit_coupling_eV": 5.34, "spin_orbit_coupling_included": true, "bare_ionisation_energy_eV": 6.37, "bare_electron_affinity_eV": -0.09}, "film": {"formula": "AlP", "space_group": "F-43m", "lattice_lengths_A": [5.464, 5.464, 5.464], "face": "(100)", "cells_in_the_ending": 2, "outer_planes_before_relaxing": "Al, P₂ at 1.4 Å, Al₂ at 2.7 Å", "on_the_relaxed_bare_face": "each element's outermost atom lies at a depth of 0.0 Å for P and 0.1 Å for Al", "note": "The lattice lengths are the unstrained crystal's, and the bare levels the strained film's.", "hse06_gap_eV": 2.27, "r2scan_rvv10_gap_without_spin_orbit_coupling_eV": 1.86, "spin_orbit_coupling_included": false, "bare_ionisation_energy_eV": 6.53, "bare_electron_affinity_eV": 4.27}, "fit": "8 cells of AlP(100) on 5 of BaSiO₃(001), with [010] along [010], in 127.4 Å² and 262 atoms; the film is strained by +4.5% and +2.1% in the plane and −3.2% along its normal", "values": {"valence_offset_eV": 3.05, "conduction_offset_eV": -1.15, "work_of_separation_J_per_m2": 1.29, "shortest_distance_across_A": 1.77, "interface_dipole_eV": 3.21, "alignment": "straddling (type I), with the lower conduction edge in AlP and the higher valence edge in AlP"}, "standard_errors": {}, "definitions": {"valence_offset_eV": "The film's valence edge less the substrate's.", "conduction_offset_eV": "The film's conduction edge less the substrate's.", "work_of_separation_J_per_m2": "The energy to part the interface into two relaxed slabs, with the film still strained.", "shortest_distance_across_A": "The shortest distance between an atom of the substrate and one of the film.", "interface_dipole_eV": "How far joining raises the film's levels against the substrate's, from where a common vacuum level puts them."}, "search": ["the learned potential PET-MAD, with D3's dispersion, relaxed 32 placings of 2 pairs of endings, and has a work of separation of 1.32 J/m² for this one", "BaSiO₃ ends, before relaxing and in one cell of its face, in O, Ba at 0.3 Å, SiO at 1.0 Å, O at 1.5 Å", "AlP(100) is made neutral by a partly filled outer plane, and ends, before relaxing and in 2 cells of its face, in Al, P₂ at 1.4 Å, Al₂ at 2.7 Å"], "other_endings": ["in the same DFT with AlP ending in P, Al₂ at 1.4 Å, P₂ at 2.7 Å, which ranks 1.26 J/m² behind: valence offset +1.58 eV, conduction offset −2.62 eV, dipole +2.63 eV and work of separation 0.34 J/m², with a bare ionisation energy of 7.41 eV for AlP and P–O nearest across (its joined cell's furthest atom, of Al, moved 0.99 Å; less sure, for next to no gap in the joined cell and states deep in a bare slab's gap)"], "bonding": "shortest distance across 1.77 Å (Al–O, the film's atom first); contacts within 1.17 times their covalent radii and 0.7 Å of both atoms' shortest: Al–O 3.1 per nm² at 1.77–1.81 Å, P–Ba 6.3 per nm² at 3.14–3.67 Å", "structure": {"cell_A": [[0.0, 5.577, 0.0], [-22.847, 0.0, 0.0], [0.0, 0.0, 50.4]], "symbols": "O Ba O Si O O Si O Ba O O Ba O Si O O Si O Ba O O Ba O Si O O Si O Ba O O Ba O Si O O Si O Ba O O Ba O Si O O Si O Ba O O Ba O Si O O Si O Ba O O Ba O Si O O Si O Ba O O Ba O Si O O Si O Ba O O Ba O Si O O Si O Ba O O Ba O Si O O Si O Ba O O Ba O Si O O Si O Ba O O Ba O Si O O Si O Ba O O Ba O Si O O Si O Ba O O Ba O Si O O Si O Ba O O Ba O Si O O Si O Ba O Al P P Al Al P P Al Al P P Al Al P P Al Al P P Al Al P P Al Al P P Al Al P P Al Al P P Al Al P P Al Al P P Al Al P P Al Al P P Al Al P P Al Al P P Al Al P P Al Al P P Al Al P P Al Al P P Al Al P P Al Al P P Al Al P P Al Al P P Al Al P P Al Al P P Al Al P P Al Al P P Al Al P P Al", "substrate_atoms": 150, "positions_from_the_learned_potential_A": [[-14.8, 2.27, 7.69], [-17.02, 3.79, 7.98], [-14.81, 5.15, 8.47], [-14.51, 1.13, 8.74], [-17.44, 1.17, 9.12], [-15.15, 1.52, 10.25], [-16.78, 1.66, 10.57], [-17.07, 3.23, 10.76], [-14.73, 4.53, 11.43], [-17.12, 0.66, 11.78], [-14.87, 3.43, 13.81], [-17.22, 1.76, 14.13], [-14.88, 0.45, 14.72], [-15.18, 4.47, 14.98], [-16.8, 4.36, 15.35], [-14.52, 4.01, 16.44], [-17.46, 3.89, 16.81], [-17.16, 2.34, 17.07], [-14.94, 1.03, 17.66], [-17.15, 4.94, 17.98], [-14.69, 2.12, 19.99], [-16.97, 3.74, 20.26], [-14.75, 5.09, 20.82], [-14.44, 1.05, 21.14], [-17.39, 1.1, 21.3], [-15.14, 1.5, 22.56], [-16.78, 1.45, 22.83], [-17.12, 2.99, 23.09], [-14.96, 4.28, 23.82], [-17.06, 0.25, 23.81], [-10.24, 2.27, 7.69], [-12.45, 3.79, 7.98], [-10.24, 5.15, 8.47], [-9.94, 1.13, 8.74], [-12.87, 1.17, 9.12], [-10.58, 1.52, 10.25], [-12.21, 1.66, 10.57], [-12.5, 3.23, 10.76], [-10.16, 4.53, 11.43], [-12.55, 0.66, 11.78], [-10.3, 3.43, 13.81], [-12.65, 1.76, 14.13], [-10.31, 0.45, 14.72], [-10.61, 4.47, 14.98], [-12.23, 4.36, 15.35], [-9.95, 4.01, 16.44], [-12.89, 3.89, 16.81], [-12.59, 2.34, 17.07], [-10.37, 1.03, 17.66], [-12.58, 4.94, 17.98], [-10.31, 2.05, 20.15], [-12.45, 3.8, 20.27], [-10.22, 5.07, 21.17], [-10.01, 1.07, 21.37], [-12.85, 1.16, 21.63], [-10.7, 1.53, 22.85], [-12.32, 1.9, 23.01], [-12.49, 3.49, 22.97], [-10.29, 4.47, 24.03], [-12.97, 1.3, 24.35], [-5.67, 2.27, 7.69], [-7.88, 3.79, 7.98], [-5.67, 5.15, 8.47], [-5.37, 1.13, 8.74], [-8.3, 1.17, 9.12], [-6.01, 1.52, 10.25], [-7.64, 1.66, 10.57], [-7.93, 3.23, 10.76], [-5.59, 4.53, 11.43], [-7.98, 0.66, 11.78], [-5.73, 3.43, 13.81], [-8.08, 1.76, 14.13], [-5.74, 0.45, 14.72], [-6.04, 4.47, 14.98], [-7.66, 4.36, 15.35], [-5.38, 4.01, 16.44], [-8.33, 3.89, 16.81], [-8.03, 2.34, 17.07], [-5.8, 1.03, 17.66], [-8.01, 4.94, 17.98], [-5.71, 2.01, 20.17], [-7.95, 3.81, 20.38], [-5.69, 5.02, 21.14], [-5.41, 1.0, 21.37], [-8.38, 1.25, 21.72], [-6.09, 1.49, 22.83], [-7.7, 1.81, 23.09], [-7.9, 3.38, 23.25], [-5.51, 4.36, 24.06], [-8.19, 0.93, 24.35], [-1.1, 2.27, 7.69], [-3.31, 3.79, 7.98], [-1.1, 5.15, 8.47], [-0.8, 1.13, 8.74], [-3.73, 1.17, 9.12], [-1.44, 1.52, 10.25], [-3.07, 1.66, 10.57], [-3.36, 3.23, 10.76], [-1.02, 4.53, 11.43], [-3.41, 0.66, 11.78], [-1.16, 3.43, 13.81], [-3.52, 1.76, 14.13], [-1.17, 0.45, 14.72], [-1.47, 4.47, 14.98], [-3.09, 4.36, 15.35], [-0.81, 4.01, 16.44], [-3.76, 3.89, 16.81], [-3.46, 2.34, 17.07], [-1.23, 1.03, 17.66], [-3.44, 4.94, 17.98], [-0.95, 1.92, 20.21], [-3.36, 3.72, 20.37], [-1.17, 4.91, 21.05], [-0.75, 0.84, 21.36], [-3.78, 1.1, 21.75], [-1.43, 1.32, 22.82], [-3.03, 1.63, 23.11], [-3.22, 3.2, 23.26], [-0.76, 4.23, 23.95], [-3.42, 0.71, 24.39], [-19.37, 2.27, 7.69], [-21.59, 3.79, 7.98], [-19.38, 5.15, 8.47], [-19.08, 1.13, 8.74], [-22.01, 1.17, 9.12], [-19.72, 1.52, 10.25], [-21.34, 1.66, 10.57], [-21.64, 3.23, 10.76], [-19.3, 4.53, 11.43], [-21.69, 0.66, 11.78], [-19.44, 3.43, 13.81], [-21.79, 1.76, 14.13], [-19.45, 0.45, 14.72], [-19.75, 4.47, 14.98], [-21.37, 4.36, 15.35], [-19.09, 4.01, 16.44], [-22.03, 3.89, 16.81], [-21.73, 2.34, 17.07], [-19.51, 1.03, 17.66], [-21.72, 4.94, 17.98], [-19.51, 2.02, 20.03], [-21.58, 3.69, 20.29], [-19.33, 4.97, 20.82], [-19.02, 0.94, 21.09], [-22.01, 0.69, 21.88], [-19.6, 1.32, 22.61], [-21.17, 1.46, 23.06], [-21.54, 3.01, 23.09], [-19.13, 4.24, 23.8], [-21.23, 0.6, 24.45], [-17.08, 1.17, 42.55], [-12.93, 5.22, 42.71], [-15.52, 2.71, 42.71], [-17.09, 3.97, 41.35], [-14.23, 1.18, 41.37], [-12.79, 2.56, 40.01], [-15.67, 5.38, 40.01], [-11.38, 1.18, 38.68], [-14.23, 3.97, 38.7], [-12.8, 5.36, 37.37], [-15.66, 2.57, 37.37], [-11.38, 3.96, 36.05], [-14.23, 1.18, 36.05], [-12.8, 2.57, 34.73], [-15.66, 5.36, 34.73], [-17.09, 1.18, 33.41], [-14.23, 3.96, 33.41], [-12.8, 5.36, 32.09], [-15.66, 2.57, 32.09], [-11.39, 3.94, 30.76], [-14.25, 1.15, 30.72], [-12.77, 2.51, 29.44], [-15.68, 5.35, 29.34], [-11.31, 1.11, 28.12], [-14.18, 3.91, 28.08], [-12.55, 5.08, 26.81], [-15.48, 2.55, 26.58], [-13.66, 1.27, 25.97], [-11.37, 1.17, 42.55], [-7.22, 5.22, 42.71], [-9.81, 2.71, 42.71], [-11.37, 3.97, 41.35], [-8.52, 1.18, 41.37], [-7.08, 2.56, 40.01], [-9.96, 5.38, 40.01], [-5.67, 1.18, 38.68], [-8.52, 3.97, 38.7], [-7.09, 5.36, 37.37], [-9.95, 2.57, 37.37], [-5.66, 3.96, 36.05], [-8.52, 1.18, 36.05], [-7.09, 2.57, 34.73], [-9.95, 5.36, 34.73], [-11.38, 1.18, 33.41], [-8.52, 3.96, 33.41], [-7.09, 5.36, 32.09], [-9.95, 2.57, 32.09], [-5.66, 3.97, 30.78], [-8.52, 1.16, 30.79], [-7.09, 2.56, 29.52], [-9.92, 5.32, 29.48], [-5.65, 1.2, 28.2], [-8.5, 3.92, 28.17], [-6.91, 5.2, 26.93], [-9.93, 2.59, 26.76], [-8.31, 1.16, 26.1], [-5.65, 1.17, 42.55], [-1.51, 5.22, 42.71], [-4.1, 2.71, 42.71], [-5.66, 3.97, 41.35], [-2.8, 1.18, 41.37], [-1.37, 2.56, 40.01], [-4.25, 5.38, 40.01], [-22.8, 1.18, 38.68], [-2.81, 3.97, 38.7], [-1.38, 5.36, 37.37], [-4.24, 2.57, 37.37], [-22.8, 3.96, 36.05], [-2.81, 1.18, 36.05], [-1.38, 2.57, 34.73], [-4.24, 5.36, 34.73], [-5.66, 1.18, 33.41], [-2.81, 3.96, 33.41], [-1.38, 5.36, 32.09], [-4.24, 2.57, 32.09], [-22.79, 3.99, 30.77], [-2.8, 1.19, 30.79], [-1.41, 2.62, 29.5], [-4.23, 5.38, 29.51], [-0.01, 1.28, 28.14], [-2.84, 3.98, 28.17], [-1.39, 5.36, 26.86], [-4.4, 2.73, 26.83], [-3.06, 1.08, 26.09], [-22.79, 1.17, 42.55], [-18.64, 5.22, 42.71], [-21.23, 2.71, 42.71], [-22.8, 3.97, 41.35], [-19.94, 1.18, 41.37], [-18.5, 2.56, 40.01], [-21.39, 5.38, 40.01], [-17.09, 1.18, 38.68], [-19.94, 3.97, 38.7], [-18.51, 5.36, 37.37], [-21.37, 2.57, 37.37], [-17.09, 3.96, 36.05], [-19.94, 1.18, 36.05], [-18.51, 2.57, 34.73], [-21.37, 5.36, 34.73], [-22.8, 1.18, 33.41], [-19.94, 3.96, 33.41], [-18.51, 5.36, 32.09], [-21.37, 2.57, 32.09], [-17.08, 3.97, 30.71], [-19.91, 1.2, 30.73], [-18.48, 2.58, 29.35], [-21.41, 5.42, 29.46], [-17.07, 1.19, 27.91], [-20.01, 4.0, 28.12], [-18.69, 5.39, 26.72], [-21.63, 2.84, 26.77], [-20.51, 1.04, 26.05]], "relaxed_positions_A": [[-14.8, 2.27, 7.69], [-17.02, 3.79, 7.98], [-14.81, 5.15, 8.47], [-14.51, 1.13, 8.74], [-17.44, 1.17, 9.12], [-15.15, 1.52, 10.25], [-16.78, 1.66, 10.57], [-17.07, 3.23, 10.76], [-14.73, 4.53, 11.43], [-17.12, 0.66, 11.78], [-14.87, 3.43, 13.81], [-17.22, 1.76, 14.13], [-14.88, 0.45, 14.72], [-15.18, 4.47, 14.98], [-16.8, 4.36, 15.35], [-14.52, 4.01, 16.44], [-17.46, 3.89, 16.81], [-17.16, 2.34, 17.07], [-14.94, 1.03, 17.66], [-17.15, 4.94, 17.98], [-14.67, 2.16, 19.96], [-16.97, 3.76, 20.28], [-14.74, 5.12, 20.73], [-14.43, 1.06, 21.1], [-17.38, 1.1, 21.26], [-15.14, 1.48, 22.52], [-16.77, 1.44, 22.79], [-17.11, 2.98, 23.06], [-14.96, 4.29, 23.86], [-17.07, 0.23, 23.76], [-10.24, 2.27, 7.69], [-12.45, 3.79, 7.98], [-10.24, 5.15, 8.47], [-9.94, 1.13, 8.74], [-12.87, 1.17, 9.12], [-10.58, 1.52, 10.25], [-12.21, 1.66, 10.57], [-12.5, 3.23, 10.76], [-10.16, 4.53, 11.43], [-12.55, 0.66, 11.78], [-10.3, 3.43, 13.81], [-12.65, 1.76, 14.13], [-10.31, 0.45, 14.72], [-10.61, 4.47, 14.98], [-12.23, 4.36, 15.35], [-9.95, 4.01, 16.44], [-12.89, 3.89, 16.81], [-12.59, 2.34, 17.07], [-10.37, 1.03, 17.66], [-12.58, 4.94, 17.98], [-10.29, 2.06, 20.12], [-12.44, 3.81, 20.28], [-10.22, 5.07, 21.13], [-10.01, 1.07, 21.34], [-12.84, 1.18, 21.6], [-10.7, 1.53, 22.82], [-12.32, 1.9, 22.99], [-12.49, 3.49, 22.96], [-10.3, 4.48, 24.05], [-12.96, 1.28, 24.32], [-5.67, 2.27, 7.69], [-7.88, 3.79, 7.98], [-5.67, 5.15, 8.47], [-5.37, 1.13, 8.74], [-8.3, 1.17, 9.12], [-6.01, 1.52, 10.25], [-7.64, 1.66, 10.57], [-7.93, 3.23, 10.76], [-5.59, 4.53, 11.43], [-7.98, 0.66, 11.78], [-5.73, 3.43, 13.81], [-8.08, 1.76, 14.13], [-5.74, 0.45, 14.72], [-6.04, 4.47, 14.98], [-7.66, 4.36, 15.35], [-5.38, 4.01, 16.44], [-8.33, 3.89, 16.81], [-8.03, 2.34, 17.07], [-5.8, 1.03, 17.66], [-8.01, 4.94, 17.98], [-5.69, 2.01, 20.14], [-7.95, 3.81, 20.39], [-5.7, 5.01, 21.11], [-5.41, 0.99, 21.34], [-8.38, 1.24, 21.7], [-6.08, 1.49, 22.8], [-7.69, 1.8, 23.08], [-7.91, 3.38, 23.23], [-5.53, 4.36, 24.06], [-8.17, 0.92, 24.33], [-1.1, 2.27, 7.69], [-3.31, 3.79, 7.98], [-1.1, 5.15, 8.47], [-0.8, 1.13, 8.74], [-3.73, 1.17, 9.12], [-1.44, 1.52, 10.25], [-3.07, 1.66, 10.57], [-3.36, 3.23, 10.76], [-1.02, 4.53, 11.43], [-3.41, 0.66, 11.78], [-1.16, 3.43, 13.81], [-3.52, 1.76, 14.13], [-1.17, 0.45, 14.72], [-1.47, 4.47, 14.98], [-3.09, 4.36, 15.35], [-0.81, 4.01, 16.44], [-3.76, 3.89, 16.81], [-3.46, 2.34, 17.07], [-1.23, 1.03, 17.66], [-3.44, 4.94, 17.98], [-0.95, 1.92, 20.19], [-3.36, 3.72, 20.39], [-1.17, 4.9, 21.01], [-0.75, 0.83, 21.34], [-3.78, 1.07, 21.72], [-1.43, 1.3, 22.8], [-3.03, 1.61, 23.09], [-3.22, 3.19, 23.22], [-0.76, 4.2, 23.98], [-3.43, 0.69, 24.37], [-19.37, 2.27, 7.69], [-21.59, 3.79, 7.98], [-19.38, 5.15, 8.47], [-19.08, 1.13, 8.74], [-22.01, 1.17, 9.12], [-19.72, 1.52, 10.25], [-21.34, 1.66, 10.57], [-21.64, 3.23, 10.76], [-19.3, 4.53, 11.43], [-21.69, 0.66, 11.78], [-19.44, 3.43, 13.81], [-21.79, 1.76, 14.13], [-19.45, 0.45, 14.72], [-19.75, 4.47, 14.98], [-21.37, 4.36, 15.35], [-19.09, 4.01, 16.44], [-22.03, 3.89, 16.81], [-21.73, 2.34, 17.07], [-19.51, 1.03, 17.66], [-21.72, 4.94, 17.98], [-19.49, 2.06, 20.01], [-21.59, 3.7, 20.31], [-19.33, 5.0, 20.71], [-19.02, 0.95, 21.05], [-22.01, 0.67, 21.86], [-19.6, 1.28, 22.58], [-21.17, 1.44, 23.04], [-21.53, 2.99, 23.06], [-19.12, 4.22, 23.83], [-21.23, 0.58, 24.43], [-17.07, 1.18, 42.55], [-12.92, 5.23, 42.72], [-15.51, 2.72, 42.72], [-17.08, 3.98, 41.36], [-14.22, 1.19, 41.37], [-12.78, 2.57, 40.02], [-15.66, 5.39, 40.02], [-11.37, 1.19, 38.68], [-14.22, 3.98, 38.71], [-12.79, 5.37, 37.38], [-15.65, 2.58, 37.38], [-11.37, 3.98, 36.05], [-14.22, 1.19, 36.05], [-12.79, 2.58, 34.73], [-15.65, 5.37, 34.73], [-17.08, 1.19, 33.41], [-14.22, 3.98, 33.41], [-12.79, 5.37, 32.09], [-15.65, 2.58, 32.09], [-11.39, 3.95, 30.77], [-14.24, 1.15, 30.73], [-12.77, 2.52, 29.43], [-15.67, 5.35, 29.34], [-11.3, 1.1, 28.12], [-14.19, 3.91, 28.08], [-12.54, 5.07, 26.8], [-15.49, 2.53, 26.57], [-13.63, 1.28, 25.95], [-11.36, 1.18, 42.55], [-7.21, 5.23, 42.72], [-9.8, 2.72, 42.72], [-11.36, 3.98, 41.36], [-8.51, 1.19, 41.37], [-7.07, 2.57, 40.02], [-9.95, 5.39, 40.02], [-5.66, 1.19, 38.68], [-8.51, 3.98, 38.71], [-7.08, 5.37, 37.38], [-9.94, 2.58, 37.38], [-5.65, 3.98, 36.05], [-8.51, 1.19, 36.05], [-7.08, 2.58, 34.73], [-9.94, 5.37, 34.73], [-11.37, 1.19, 33.41], [-8.51, 3.98, 33.41], [-7.08, 5.37, 32.09], [-9.94, 2.58, 32.09], [-5.65, 3.98, 30.79], [-8.52, 1.17, 30.79], [-7.08, 2.57, 29.51], [-9.91, 5.32, 29.48], [-5.64, 1.21, 28.2], [-8.5, 3.92, 28.17], [-6.89, 5.2, 26.92], [-9.93, 2.58, 26.74], [-8.28, 1.17, 26.08], [-5.64, 1.18, 42.55], [-1.5, 5.23, 42.72], [-4.09, 2.72, 42.72], [-5.65, 3.98, 41.36], [-2.8, 1.19, 41.37], [-1.36, 2.57, 40.02], [-4.24, 5.39, 40.02], [-22.79, 1.19, 38.68], [-2.8, 3.98, 38.71], [-1.37, 5.37, 37.38], [-4.23, 2.58, 37.38], [-22.79, 3.98, 36.05], [-2.8, 1.19, 36.05], [-1.37, 2.58, 34.73], [-4.23, 5.37, 34.73], [-5.65, 1.19, 33.41], [-2.8, 3.98, 33.41], [-1.37, 5.37, 32.09], [-4.23, 2.58, 32.09], [-22.77, 4.01, 30.78], [-2.79, 1.2, 30.8], [-1.4, 2.64, 29.5], [-4.22, 5.39, 29.5], [0.0, 1.3, 28.15], [-2.83, 3.99, 28.16], [-1.36, 5.39, 26.85], [-4.39, 2.75, 26.81], [-3.06, 1.09, 26.07], [-22.78, 1.18, 42.55], [-18.63, 5.23, 42.72], [-21.22, 2.72, 42.72], [-22.79, 3.98, 41.36], [-19.93, 1.19, 41.37], [-18.49, 2.57, 40.02], [-21.38, 5.39, 40.02], [-17.08, 1.19, 38.68], [-19.94, 3.98, 38.71], [-18.5, 5.37, 37.38], [-21.36, 2.58, 37.38], [-17.08, 3.98, 36.05], [-19.93, 1.19, 36.05], [-18.5, 2.58, 34.73], [-21.36, 5.37, 34.73], [-22.79, 1.19, 33.41], [-19.93, 3.98, 33.41], [-18.5, 5.37, 32.09], [-21.36, 2.58, 32.09], [-17.08, 3.98, 30.73], [-19.91, 1.21, 30.74], [-18.47, 2.59, 29.35], [-21.39, 5.43, 29.45], [-17.07, 1.19, 27.94], [-19.99, 4.01, 28.11], [-18.66, 5.41, 26.7], [-21.61, 2.86, 26.75], [-20.52, 1.02, 26.03]], "largest_force_eV_per_A": 0.044}, "notes_on_the_results": {"warnings": ["AlP's bare levels, and so the dipole, are those of its partly filled plane, and may be far from a real surface's. So may the line-up, where the crystals hardly bond.", "Alone, the slab of AlP has rearranged, moving an atom of Al by 1.4 Å. Its bare levels are that slab's, and the work is measured against it."]}, "run_times": ["structure search with the learned potential PET-MAD and D3 (262 atoms): 754 s on 16 vCPUs (AMD EPYC).", "r²SCAN+rVV10 potentials and edges of a bulk crystal in our DFT code, 2 runs (2 to 20 atoms): 12 to 14 s each on 16 vCPUs (AMD EPYC).", "HSE06 band edges of a bulk crystal in our DFT code, 2 runs (2 to 20 atoms): 4 to 12 s each on 16 vCPUs (AMD EPYC).", "r²SCAN+rVV10 relaxation of a slab in our DFT code, 5 runs (112 to 262 atoms): 150 to 2,122 s each on 16 vCPUs (Intel Xeon).", "r²SCAN+rVV10 single point of a slab in our DFT code, 5 runs (112 to 262 atoms): 56 to 540 s each on 16 vCPUs (Intel Xeon)."]}